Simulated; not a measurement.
{"formula": "Ba3SiO", "space_group": "Imma", "property": "Seebeck coefficient against doping and temperature", "of": {"carriers": "holes"}, "method": {"name": "Boltzmann equation at a constant relaxation time, on HSE06's bands with spin–orbit coupling", "program": "The DFT code and BoltzTraP2 26.3.1", "known_error": "In our tests on 16 doped crystals with gaps under 1 eV in r²SCAN, it missed 66 measured coefficients by 20 μV/K in the median, and nine in ten by under 70. Our tests had bands that were fitted to HSE06's levels at fewer k-points."}, "notes": ["Each mass is that of one parabolic band with as many holes and the same conductivity or Seebeck coefficient. Those are of the holes alone, and count the undoped crystal's own among them.", "The values without an axis are for grains of all orientations side by side.", "While one sign of carrier conducts, the coefficient depends on how the relaxation time changes with energy, and not on its length. The second set of values has scattering in proportion to the density of states, which in doped crystals missed measurements by more, nearly always falling short, and sometimes had the wrong sign.", "Doping only moves the Fermi level in the static crystal's bands, which is crude at 10²¹ per cm³. Phonon drag and polarons are left out, and whether the crystal can be so doped or so heated isn't calculated."], "caution": "Some of these results are doubtful; see the notes after them.", "values": {"net_doping_per_cm3": [1e+18, 1e+19, 1e+20, 1e+21], "seebeck_coefficient_microvolt_per_K": {"300 K": [357, 179, 84, 44], "600 K": [242, 301, 161, 85], "900 K": [22, 219, 230, 122]}, "seebeck_coefficient_with_scattering_by_density_of_states_microvolt_per_K": {"300 K": [288, 108, 8, 3], "600 K": [175, 193, 48, 1], "900 K": [1, 122, 95, 10]}, "seebeck_coefficient_by_axis_microvolt_per_K": {"a": {"300 K": [375, 198, 92, 45], "600 K": [213, 321, 173, 87], "900 K": [-29, 196, 241, 125]}, "b": {"300 K": [398, 224, 122, 46], "600 K": [111, 359, 203, 91], "900 K": [-32, 201, 267, 130]}, "c": {"300 K": [344, 164, 61, 41], "600 K": [318, 272, 131, 76], "900 K": [105, 245, 200, 111]}}, "conductivity_over_relaxation_time_1e18_per_ohm_m_s": {"300 K": [0.1, 0.92, 6.4, 37], "600 K": [0.13, 0.7, 5.6, 35], "900 K": [0.65, 0.83, 4.8, 32]}, "conductivity_over_relaxation_time_by_axis_1e18_per_ohm_m_s": {"a": {"300 K": [0.065, 0.63, 5.5, 34], "600 K": [0.1, 0.55, 4.9, 33], "900 K": [0.62, 0.73, 4.2, 30]}, "b": {"300 K": [0.034, 0.34, 4.3, 37], "600 K": [0.088, 0.4, 4.2, 35], "900 K": [0.58, 0.66, 3.9, 33]}, "c": {"300 K": [0.2, 1.8, 9.3, 39], "600 K": [0.2, 1.2, 7.8, 37], "900 K": [0.76, 1.1, 6.2, 34]}}, "undoped_seebeck_coefficient_microvolt_per_K": {"300 K": 35, "600 K": 9, "900 K": -8}, "undoped_seebeck_coefficient_with_scattering_by_density_of_states_microvolt_per_K": {"300 K": -54, "600 K": 3, "900 K": -18}, "undoped_seebeck_coefficient_by_axis_microvolt_per_K": {"a": {"300 K": -46, "600 K": -50, "900 K": -60}, "b": {"300 K": -465, "600 K": -162, "900 K": -62}, "c": {"300 K": 399, "600 K": 168, "900 K": 78}}, "undoped_conductivity_over_relaxation_time_1e18_per_ohm_m_s": {"300 K": 0.0013, "600 K": 0.11, "900 K": 0.65}, "undoped_conductivity_over_relaxation_time_by_axis_1e18_per_ohm_m_s": {"a": {"300 K": 0.0009, "600 K": 0.091, "900 K": 0.62}, "b": {"300 K": 0.0011, "600 K": 0.094, "900 K": 0.59}, "c": {"300 K": 0.0018, "600 K": 0.14, "900 K": 0.75}}, "undoped_carriers_of_each_sign_per_cm3": {"300 K": 6500000000000000.0, "600 K": 7.5e+17, "900 K": 5.8e+18}, "fermi_level_below_the_valence_band_top_eV": {"300 K": [-0.04, 0.03, 0.15, 0.38], "600 K": [-0.14, -0.03, 0.12, 0.36], "900 K": [-0.17, -0.12, 0.06, 0.32]}, "conductivity_mass_in_electron_masses": {"300 K": [0.28, 0.31, 0.44, 0.77], "600 K": [0.39, 0.4, 0.5, 0.81], "900 K": [0.53, 0.53, 0.6, 0.87]}, "seebeck_mass_in_electron_masses": {"300 K": [0.34, 0.37, 0.63, 1.5], "600 K": [0.51, 0.54, 0.73, 1.5], "900 K": [0.77, 0.78, 0.92, 1.5]}, "highest_power_factor_over_relaxation_time_1e10_W_per_m_K2_s": {"300 K": 7.1, "600 K": 25, "900 K": 48}, "doping_at_that_power_factor_per_cm3": {"300 K": 1e+21, "600 K": 1e+21, "900 K": 1e+21}, "seebeck_coefficient_at_that_power_factor_microvolt_per_K": {"300 K": 44, "600 K": 85, "900 K": 122}, "with_a_coefficient_of_at_least_100_microvolt_per_K": {"highest_power_factor_over_relaxation_time_1e10_W_per_m_K2_s": {"300 K": 3.8, "600 K": 22}, "doping_at_that_power_factor_per_cm3": {"300 K": 5e+19, "600 K": 5e+20}, "seebeck_coefficient_at_that_power_factor_microvolt_per_K": {"300 K": 100, "600 K": 100}}, "gap_of_these_bands_eV": 0.34}, "structure": {"cell": {"a": 7.521, "b": 10.699, "c": 7.541}, "sites": [["Ba", "4e", 0, 0.25, 0.0781], ["Ba", "8g", 0.25, 0.5404, 0.25], ["Si", "4e", 0, 0.25, 0.5104], ["O", "4a", 0, 0, 0]], "relaxed_in": "r²SCAN+rVV10", "starting_structure": "a guess, made by putting other elements into another crystal's structure, and relaxing or resizing it with learned potentials"}, "ground_state": {"method": "r²SCAN+rVV10", "program": "dft", "energy_above_hull_meV_per_atom": 0, "magnetic_order": "none"}, "notes_on_the_results": {"notes": ["HSE06's levels were calculated at every k-point. A rough fit to them, from r²SCAN's bands, served only to choose the first of those k-points.", "The bands have a gap of 0.34 eV, against a gap of 0.20 eV in r²SCAN with spin–orbit coupling.", "Within 0.3 eV of their top, the valence bands have maxima at Γ (one valley), at Γ (one valley, 0.14 eV lower) and at Γ (one valley, 0.24 eV lower).", "The sums count the calculated bands' states within 1.2 eV of the band edges, with BoltzTraP2's limit on the Fermi function's argument (fd._FD_XMAX) set to 60. For the second set, our script finds the mean squared velocity at each energy in bins of 0.005 meV, on up to eight randomly shifted k-meshes.", "BoltzTraP2 interpolated the bands from 142 k-points that symmetry leaves distinct, and misses further points near the edges by about 2 meV. As a check, the sums were repeated with those further points in the interpolation, with other random shifts. That changes the given tables of Seebeck coefficients and conductivities by 2% or less, with a coefficient's size taken as at least 86 μV/K and at most 500.", "The undoped crystal's own electrons and holes change the coefficient by 10 μV/K or more up to 10¹⁸ per cm³ at 600 K and up to 10¹⁹ at 900 K, and the second set's often at heavier doping and lower temperature too. Those values hang on the gap, and on giving electrons and holes the same relaxation time.", "The undoped values hang on the gap, and the coefficient above all on the assumption that electrons and holes have the same relaxation time. At 300 K the two sets disagree even in its sign, so the bands alone don't settle it. At 300 K they hold only for a perfect crystal, since a real one's defects can outnumber so few carriers.", "The highest power factor is sought among the dopings of 10¹⁷ to 10²¹ per cm³ that give the coefficient the carriers' own sign, and leave the Fermi level within 0.5 eV of the gap. At 300, 600 and 900 K it is still rising at one of those limits. At 300 and 600 K its coefficient is under 100 μV/K in size, so the carriers' own conduction of heat would leave a poor thermoelectric.", "The remaining notes are on the crystal's structure and ground state.", "In r²SCAN+rVV10, a gap as narrow as this crystal's is often half the real one, or less."]}, "run_times": {"this_property": ["r²SCAN single point, 2 runs (10 atoms): 7 s (3×3×3 k-mesh) and 12 s (5×5×5 k-mesh) on 4 vCPUs.", "r²SCAN single point with band energies (10 atoms, 72 k-points, bands at 92 k-points): 10 s on 16 vCPUs (AMD EPYC).", "r²SCAN single point with band energies, 2 runs (10 atoms, 72 k-points, bands at 4 k-points): 8 to 9 s each on 4 vCPUs.", "r²SCAN+SOC single point with band energies, 6 runs (10 atoms, 72 k-points): from 10 s (bands at 6 k-points) to 28 s (bands at 69 k-points) on 16 vCPUs, summing to 98 s.", "Gaussian-process model of a hybrid's correction to the bands, 4 runs: 1 to 2 s each on 4 vCPUs (AMD EPYC), summing to 5 s.", "HSE06+SOC single point with band energies, 3 runs (10 atoms, 16 k-points, light settings): from 94 s (bands at 19 k-points) to 2.1 min (bands at 23 k-points) on 16 vCPUs (AMD EPYC), summing to 5.4 min.", "HSE06+SOC single point with band energies, 2 runs (10 atoms, 16 k-points, light settings): 1.9 min (bands at 7 k-points) and 38 min (bands at 168 k-points) on 16 vCPUs (Intel Xeon).", "BoltzTraP2, band interpolation and Boltzmann transport, 2 runs (10 atoms, 14 bands): 19 s (142 irreducible k-points) and 26 s (166 irreducible k-points) on 4 vCPUs (AMD EPYC).", "BoltzTraP2, band interpolation and search for valleys (10 atoms, 14 bands, 142 irreducible k-points): 9 s on 4 vCPUs (AMD EPYC).", "Together these used 13 vCPU-hours."]}}